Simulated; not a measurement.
{"property": "binding of a point defect to a dislocation", "host": "Ta", "host_structure": "bcc", "dislocation": "1/2⟨111⟩ 71° mixed dislocation", "burgers_vector": "1/2⟨111⟩, 2.84 Å long", "line": "⟨111⟩", "glide_plane": "{110}", "defect": "Rh in place of Ta", "series": ["Substitutes for Ta, and its vacancy, at the 1/2⟨111⟩ 71° mixed dislocation in Ta, by defect", "Rh in place of Ta at the dislocations of Ta, by dislocation", "Substitutional Rh at the 1/2⟨111⟩ 71° mixed dislocation in bcc elements, by host"], "definition": "The defect's energy in the perfect crystal less that at its best place found at the core, each over the same cell without it, so that a positive value means attraction. The defect is defined by the atoms added and removed, and may take any shape.", "cell": "A periodic cell of 414 atoms, 8.5 Å long along the line, has two straight dislocations of opposite sign. Each lies 19 Å from the nearest other, and the cell was strained to cancel its mean normal stresses across the line, which leaves shear stresses of up to 0.2 GPa. One dislocation takes the defect.", "method": "Plane-wave PAW DFT in our DFT code, at 0 K, with no vibrations or spin–orbit coupling. Every run has a cutoff of 330 eV (the middle of its fade, and below the program's default for many elements), with our DFT code's larger frozen core for Ta, and Gaussian smearing of 0.25 eV. PBEsol relaxed the structures, at its own lattice. The values in r²SCAN and RPBE are single points on those, scaled to each one's own volume. Each supercell's energy follows our DFT code's search for lower electronic states, magnetic ones included. The reference is a perfect supercell of 216 atoms with the same length along the line. Forces are under 0.02 eV/Å, with the atoms over 11 Å across the line from the defect held, on a 1×1×2 k-mesh that is shifted by a quarter step. Half-shifted meshes of 2×2×7 and 3×3×7 in the two cells, run from the same moments with no new search, change PBEsol's binding by +0.01 eV, which is added to each method's value. They also decide between places within 0.08 eV.", "search": "At the core the learned potential PET-MAD made 33 relaxations, from unlike sites and from random leaps. DFT relaxed 5 structures: the lowest of those and some sites picked for their strain or bonding. The perfect crystal was searched likewise, with 1 in DFT.", "known_errors": "This kind of calculation narrowly missed its check against measurements. r²SCAN gave 9 of 13 bindings within a factor of 1.5 (median error 18%), while H in Al, N in Fe, O in Ta and Ag in Al were 36 to 70% too weak. Differences between like cases had 13 of 16 signs right, but a median error of 53%, where 50% was allowed. That covers only the hosts Al, Fe, Ni, Cu, Ag, Ta and W. In a test with embedded-atom potentials, this cell bound a vacancy 14% more strongly in W and 15% more strongly in Fe than a cell over twice as wide. In 5 DFT repeats, a line at least half as long again changed the binding by 0.015 eV (3%) on average. In 11 random cases, a search twice as wide and from another seed changed none by over 0.03 eV (3%). On nine bindings in Al, Cu, Mo and W, eight of them in smaller cells, r²SCAN in VASP differed by 0.012 eV (2%) on average, and by at most 0.035 eV (9%). On 27 in Al, Nb and Ta it differed by 0.029 eV (4%) on average, and most for Fe, whose moments differed too: by 0.12 eV (14%) in Ta, and by 0.23 eV in Nb, where our DFT code found no binding. In 58 tests of r²SCAN, PBEsol and RPBE on small cells, these settings gave forces within 0.5% of those at 600 eV with the default cores.", "binding_energy_eV": {"PBEsol": 0.37, "r²SCAN": 0.43, "RPBE": 0.41}, "agreement": "All find attraction. They span 0.06 eV, or 15% of their mean size.", "by_place": {"about": "PBEsol's binding at each unlike place that it relaxed, on the relaxations' mesh, plus the finer meshes' change of the best place's binding. So the other rows can be 0.1 eV off.", "columns": ["x from the core's middle (Å)", "y", "the clean site's volume (% over the crystal's)", "nearest atoms", "binding (eV)"], "rows": [[-1.2, -0.8, -4.4, "10 Ta at 2.52–3.11 Å", 0.37], [1.2, -0.8, -4.3, "10 Ta at 2.52–3.12 Å", 0.38], [-3.7, -0.6, -1.4, "10 Ta at 2.54–3.17 Å", 0.13], [-2.6, -12.3, -0.2, "14 Ta at 2.78–3.30 Å", 0.02, "between the dislocations"], [-1.5, 2.0, 9.8, "11 Ta at 2.67–3.29 Å", -0.57]]}, "structures_in_PBEsol": {"about": "Of the main states. Atoms are given in Å from the guest, with z along the line, and at the core y normal to {110}. The crystal's nearest neighbours are 2.84 Å apart. A Löwdin charge depends on its basis, and suits only a comparison of the two places.", "clean_core": {"atoms_unlike_the_crystal's_by_common_neighbour_analysis_in_2.84_ang_of_line": {"other": 4}}, "at_the_core": {"ang_from_the_core's_middle": 1.5, "side": "the extra half-plane's (compressed)", "clean_site's_Voronoi_volume_percent_over_the_crystal's": -4.4, "nearest_atoms": "10 Ta at 2.52–3.11 Å", "ang_off_its_site": 0.18, "host_atoms_that_moved_over_0.3_bonds": 0, "Lowdin_charge_e": 0.25, "moment_added_to_the_cell_muB": 0.0, "atoms": ["Rh 0.00 0.00 0.00", "Ta 2.32 0.23 0.96", "Ta -2.35 0.36 -0.87", "Ta -1.30 -2.14 1.00", "Ta 1.23 -2.23 -0.94", "Ta 0.02 0.11 2.80", "Ta 0.03 0.12 -2.84", "Ta -0.27 2.56 1.27", "Ta -0.21 2.59 -1.52", "Ta 2.39 0.21 -1.83", "Ta -2.41 0.36 1.93", "Ta -1.33 -2.18 -1.85", "Ta 1.26 -2.25 1.90", "Ta 2.86 2.68 -0.32", "Ta -3.18 2.77 0.27"]}, "in_the_perfect_crystal": {"nearest_atoms": "14 Ta at 2.81–3.30 Å", "ang_off_its_site": 0.0, "host_atoms_that_moved_over_0.3_bonds": 0, "Lowdin_charge_e": 0.25, "moment_added_to_the_cell_muB": 0.0, "atoms": ["Rh 0.00 0.00 0.00", "Ta -1.33 -2.29 0.94", "Ta -1.32 2.29 0.94", "Ta 1.33 -2.29 -0.94", "Ta -2.65 0.00 -0.94", "Ta 2.65 0.00 0.94", "Ta 1.33 2.29 -0.94", "Ta 0.00 0.00 2.82", "Ta 0.00 0.00 -2.82", "Ta 1.34 2.33 1.90", "Ta -1.34 -2.33 -1.91", "Ta 1.34 -2.33 1.90", "Ta -2.69 0.00 1.91", "Ta -1.34 2.33 -1.91", "Ta 2.69 0.00 -1.91"]}}, "run_times": ["PBEsol relaxation of the host alone in the dipole's cell, with a search for lower electronic states, in our DFT code (414 atoms): 94 s on one H200.", "a search of a defect's sites and shapes, with the learned potential PET-MAD, 2 runs (216 to 414 atoms): 63 to 121 s each on 16 vCPUs (AMD EPYC).", "PBEsol relaxation of the defect in the dipole's cell, with a search for lower electronic states, in our DFT code, 5 runs (414 atoms): 90 to 99 s each on one H100.", "PBEsol single point of the host alone in the dipole's cell, on a finer mesh, in our DFT code (414 atoms): 33 s on one H200.", "PBEsol single point of the defect in the dipole's cell, on a finer mesh, in our DFT code, 2 runs (414 atoms): 30 to 31 s each on one H100.", "r²SCAN single point of the defect in the dipole's cell, with a search for lower electronic states, in our DFT code (414 atoms): 125 s on one H100.", "r²SCAN single point of the host alone in the dipole's cell, with a search for lower electronic states, in our DFT code (414 atoms): 128 s on one H100.", "RPBE single point of the defect in the dipole's cell, with a search for lower electronic states, in our DFT code (414 atoms): 72 s on one H100.", "RPBE single point of the host alone in the dipole's cell, with a search for lower electronic states, in our DFT code (414 atoms): 69 s on one H200.", "PBEsol relaxation of the host alone in the perfect supercell, with a search for lower electronic states, in our DFT code (216 atoms): 680 s on 16 vCPUs (AMD EPYC).", "PBEsol relaxation of the defect in the perfect supercell, with a search for lower electronic states, in our DFT code (216 atoms): 29 s on one H100.", "PBEsol single point of the host alone in the perfect supercell, on a finer mesh, in our DFT code (216 atoms): 20 s on one H200.", "PBEsol single point of the defect in the perfect supercell, on a finer mesh, in our DFT code (216 atoms): 24 s on one H100.", "r²SCAN single point of the defect in the perfect supercell, with a search for lower electronic states, in our DFT code (216 atoms): 42 s on one H100.", "r²SCAN single point of the host alone in the perfect supercell, with a search for lower electronic states, in our DFT code (216 atoms): 1,587 s on 16 vCPUs (AMD EPYC).", "RPBE single point of the defect in the perfect supercell, with a search for lower electronic states, in our DFT code (216 atoms): 28 s on one H100.", "RPBE single point of the host alone in the perfect supercell, with a search for lower electronic states, in our DFT code (216 atoms): 688 s on 16 vCPUs (AMD EPYC)."]}